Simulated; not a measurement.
{"property": "nucleation of a metal on a surface: a small cluster, flat against heaped", "metal": "Re", "atoms": 5, "substrate": "bare C54-TiSi₂(001)", "series": ["Re clusters on bare C54-TiSi₂(001), by the number of atoms", "Clusters of 5 atoms on bare C54-TiSi₂(001), by the metal", "Clusters of 5 Re atoms, by the substrate"], "slab": "The slab was cut from the bulk crystal, with 4 atomic layers. The lowest 2 are held at the bulk's places. Its cell has 96 atoms. This four-layer slab takes a slight (2×1) distortion, which is calculated and not a measured one. This clean face is only metastable. ", "method": "Plane-wave PAW DFT, with a dipole correction, a 3×3 k-mesh and 0.15 eV of Gaussian smearing, from which the energies are extrapolated to none. r²SCAN+rVV10 (cutoff 450 eV) chose the structures. RPBE (420 eV) and PBEsol (420 eV) relaxed those again wherever they give a value, with no wider search. All are on r²SCAN+rVV10's lattice. In the DFT code each final energy had a search for lower electronic states with collinear spins, which doesn't try every magnetic order. There is no spin–orbit, zero-point or thermal term, and no vibrations were calculated. The free atom is in each method's lowest state, which needn't be the real atom's.", "search": "The learned potentials PET-MAD-S v1.6.0 and PET-OMat-S v1.0.0 (with D3) and a third one relaxed 510 random, grown and altered starts, and any that split or came within 4.3 Å of its periodic image was dropped. r²SCAN+rVV10 at 450 eV on a 2×2 k-mesh shifted off Γ began to relax 24 of their low structures, and went on with 5, of which 4 had the full settings. A potential also chose some of the relaxations' steps, but every structure here ends on DFT's own forces (at most 0.06 eV/Å, or 0.08 in the other relaxed methods).", "definitions": "A cluster is heaped if an atom sits on top of others, or stands over 1.2 Å above one and clearly further from the slab, so an upright one counts. Any other is called flat, and can be tilted, puckered or even three-dimensional. Either may be a saddle. One under which a bond of the slab has parted counts apart, as reacted. Reactions, alloying and defects weren't searched for. But for their difference, the energies are of the lower of flat and heaped, and a positive binding is a gain.", "known_errors": "This method missed our own marks against measurements. In r²SCAN+rVV10, dimers' binding on metals had a median error of 47% (0.09 eV; always guessing the measured median gives 34%), too strong in 6 of 14, with the right sign in 10 of 11 changes over 0.1 eV. Lone atoms' binding, nearly all on metals, had a median error of 26% (0.53 eV; always guessing the measured median gives 15%), too strong in 21 of 26, with the right sign in 48 of 62 changes over 0.1 eV. Whether the flat cluster of six is the lower gave the observed wetting in 50 of 59 pairs, and wrongly said 'wets' in 9 and 'does not wet' in 0, while guessing that metals alone are wetted gets 50. No nitride, silica or passivated face was among these. A search of twice the effort from another seed, on 25 random pairs of this sort, ended over 0.1 eV lower for 8 of 129 structures and as much higher for 1 (by at most 1.2 eV, or 11% of that one's binding against free atoms). It found 6 forms that the first hadn't, and missed 3. With a denser mesh (and a metal one layer thicker) or a wider sheet, the binding per atom of 12 clusters of four against free atoms moved by at most 0.09 eV (2%). Heaped less flat moved by at most 0.11 eV (10% of its mean size), but for one case whose new search missed the lowest heap, by 2.0 eV.", "doubts": ["Some of these results are doubtful; see the notes after them."], "energies_eV": {"heaped less flat, for the whole cluster (positive if flat is lower)": {"r²SCAN+rVV10": -0.89, "RPBE": -1.01, "PBEsol": -0.91}, "binding per atom, against lone adatoms": {"r²SCAN+rVV10": 0.87, "RPBE": 0.81}, "binding of the last atom, against a lone adatom": {"r²SCAN+rVV10": 0.62, "RPBE": 0.66}, "energy per atom over the bulk metal": {"r²SCAN+rVV10": 1.48, "RPBE": 1.24, "PBEsol": 1.45}, "binding per atom, against free atoms": {"r²SCAN+rVV10": 6.48, "RPBE": 5.8, "PBEsol": 7.34}, "binding against two clusters, of 3 and 2 atoms": {"r²SCAN+rVV10": 2.18, "RPBE": 2.07, "PBEsol": 2.22}}, "agreement_on_the_sign": {"heaped less flat, for the whole cluster (positive if flat is lower)": "all 3 methods agree", "binding per atom, against lone adatoms": "all 2 methods agree"}, "reacted_over_the_lowest_intact_in_r²SCAN+rVV10_eV": -3.36, "structures_in_r²SCAN+rVV10": {"surface_cell_ang": [[12.55, 0.0], [-1.76, 12.49]], "flat": {"shape": "planar", "raised_atoms": 0, "distances_between_neighbours_ang": [2.43, 2.53, 2.54, 2.57, 2.61, 2.64, 2.96], "each_atom's_nearest_in_the_slab_ang": ["Si 2.44, Si 2.45, Ti 2.49", "Si 2.33, Si 2.39, Ti 2.56", "Ti 2.44, Si 2.44, Si 2.45", "Si 2.47, Si 2.54, Ti 2.67", "Si 2.46, Ti 2.47, Si 2.48"], "heights_over_the_clean_slab's_highest_atom_but_H_ang": [1.55, 1.68, 1.66, 1.99, 1.78], "largest_move_of_a_slab_atom_but_H_ang": 0.62, "bader_charge_e": -2.73, "atoms'_Hirshfeld_moments_muB": [0.1, 0.5, 0.1, 0.9, 0.1], "moment_of_the_cell_muB": 2.6, "work_function_eV": 4.3, "binding_within_the_cluster_lifted_off_and_frozen_eV": 12.86, "binding_of_that_frozen_cluster_to_the_slab_eV": 18.65, "distance_to_its_periodic_image_ang": 8.6, "atoms_from_its_middle_ang": ["Re 0.68 -0.66 -0.18", "Re 2.27 1.83 -0.06", "Re -1.90 -0.25 -0.07", "Re -0.14 1.69 0.26", "Re -0.92 -2.62 0.05"], "nearest_slab_atoms_ang": ["Si 2.96 3.25 -1.77", "Si 0.99 1.03 -1.91", "Ti -0.87 -1.29 -2.02", "Si -3.63 -0.74 -1.72", "Si -1.80 1.68 -1.57", "Si 2.19 -1.89 -1.66", "Si 0.28 -4.08 -1.51", "Si -2.61 -3.33 -1.62", "Ti 3.57 0.42 -1.76", "Ti 0.18 3.47 -1.70"]}, "heaped": {"shape": "three-dimensional", "raised_atoms": 1, "distances_between_neighbours_ang": [2.48, 2.48, 2.5, 2.5, 2.51, 2.51, 2.76, 2.77], "each_atom's_nearest_in_the_slab_ang": ["Si 2.36, Si 2.45, Ti 2.55", "Si 2.37, Si 2.46, Ti 2.55", "Si 2.36, Si 2.45, Ti 2.55", "Si 2.37, Si 2.46, Ti 2.55", "Si 3.92"], "heights_over_the_clean_slab's_highest_atom_but_H_ang": [1.72, 1.76, 1.72, 1.76, 3.4], "largest_move_of_a_slab_atom_but_H_ang": 0.46, "bader_charge_e": -2.32, "atoms'_Hirshfeld_moments_muB": [0.0, 0.0, 0.0, 0.0, -0.1], "moment_of_the_cell_muB": -0.1, "work_function_eV": 3.96, "binding_within_the_cluster_lifted_off_and_frozen_eV": 15.06, "binding_of_that_frozen_cluster_to_the_slab_eV": 17.34, "distance_to_its_periodic_image_ang": 9.4, "atoms_from_its_middle_ang": ["Re -0.71 -1.72 -0.35", "Re -1.64 0.88 -0.31", "Re 0.71 1.72 -0.35", "Re 1.64 -0.88 -0.31", "Re 0.00 0.00 1.33"], "nearest_slab_atoms_ang": ["Si -0.48 1.30 -2.35", "Si 0.48 -1.30 -2.35", "Si 1.46 3.51 -1.85", "Si -1.46 -3.51 -1.85", "Si -3.35 1.89 -1.75", "Si 3.36 -1.89 -1.75", "Ti -2.20 -0.76 -2.18", "Ti 2.20 0.76 -2.18", "Ti -1.30 3.79 -2.04", "Ti 1.31 -3.79 -2.04"]}, "reacted": {"shape": "three-dimensional", "distances_between_neighbours_ang": [2.45, 2.48, 2.54, 2.62, 2.99, 3.05], "each_atom's_nearest_in_the_slab_ang": ["Si 2.40, Si 2.44, Ti 2.51", "Si 2.38, Si 2.38, Si 2.44, Ti 2.73", "Si 2.47, Si 2.48, Si 2.49, Si 2.55, Ti 2.57, Ti 2.57", "Si 2.46, Si 2.48, Si 2.48, Si 2.57, Ti 2.58, Ti 2.61", "Ti 2.35"], "heights_over_the_clean_slab's_highest_atom_but_H_ang": [1.58, 1.19, -0.25, -0.18, 1.94], "slab_bonds_parted": {"Si–Si": 10, "Si–Ti": 6}, "largest_move_of_a_slab_atom_but_H_ang": 1.94, "bader_charge_e": -2.91, "atoms'_Hirshfeld_moments_muB": [0.0, 0.0, 0.0, 0.0, 0.0], "moment_of_the_cell_muB": 0.0, "work_function_eV": 4.46, "distance_to_its_periodic_image_ang": 8.6, "atoms_from_its_middle_ang": ["Re 0.37 1.77 0.72", "Re -1.59 -0.53 0.33", "Re 1.91 -2.31 -1.11", "Re -1.46 1.69 -1.04", "Re 0.77 -0.62 1.09"], "nearest_slab_atoms_ang": ["Ti 0.61 0.11 -1.15", "Si -0.57 -2.16 -1.07", "Si -3.44 0.96 0.41", "Si 2.14 2.28 -0.81", "Si -2.07 -2.91 0.64", "Si -1.13 3.67 0.43", "Si -0.19 1.38 -3.13", "Si 3.19 -0.41 -0.18", "Si -2.94 1.90 -3.01", "Si 3.47 -1.91 -3.01", "Si 0.75 -1.31 -3.15", "Ti 4.33 -3.09 -0.79", "Ti 1.56 -3.85 -3.13", "Ti -3.50 3.25 -0.84", "Si 2.13 -4.88 -0.84", "Ti -4.11 -1.49 -0.82", "Ti -1.09 3.96 -2.94", "Ti -1.95 -0.69 -2.89"]}}, "lone_adatom": {"binding_against_the_free_atom_eV": {"r²SCAN+rVV10": 5.61, "RPBE": 4.99}, "in_r²SCAN+rVV10": {"each_atom's_nearest_in_the_slab_ang": ["Si 2.27, Si 2.27"], "heights_over_the_clean_slab's_highest_atom_but_H_ang": [1.54], "largest_move_of_a_slab_atom_but_H_ang": 0.27, "bader_charge_e": -1.63, "atoms'_Hirshfeld_moments_muB": [0.0], "moment_of_the_cell_muB": 0.0, "work_function_eV": 3.69}}, "free_atom's_unpaired_electrons": {"r²SCAN+rVV10": 5.0, "RPBE": 5.0, "PBEsol": 5.0}, "bulk_metal_cohesive_energy_eV": {"r²SCAN+rVV10": 7.96, "RPBE": 7.04, "PBEsol": 8.79}, "clean_slab_in_r²SCAN+rVV10": {"work_function_eV": 3.84}, "other_runs": "Those of the lone adatom, the clean slab and the other references are in this pair's record of two atoms, and each smaller cluster's in its own.", "notes_on_the_results": {"doubts": ["With 1, 2, 3, 4 and 5 Re a reacted structure lies lower in r²SCAN+rVV10, so the intact ones that the energies use are only metastable."]}, "run_times": ["relaxations with a learned potential, and not DFT, 4 runs (101 atoms): 1 to 26 s each on one shared H100.", "search for a cluster's structures on the learned potential PET-MAD-S v1.6.0 (101 atoms): 651 s on 8 vCPUs (Intel Xeon).", "search for a cluster's structures on the learned potential PET-OMat-S v1.0.0 (101 atoms): 467 s on 8 vCPUs (Intel Xeon).", "r²SCAN+rVV10 points of a first look at a cluster, in the DFT code, 7 runs (101 atoms): 15 to 21 s each on one H100.", "r²SCAN+rVV10 points of a first look at a cluster (first steps chosen on PET-MAD-S v1.6.0, corrected to them), in the DFT code, 9 runs (101 atoms): 25 to 37 s each on one H100.", "r²SCAN+rVV10 points of a first look at a cluster (first steps chosen on PET-OMat-S v1.0.0, corrected to them), in the DFT code, 8 runs (101 atoms): 22 to 32 s each on one H100.", "r²SCAN+rVV10 points that relax a cluster (first steps chosen on PET-MAD-S v1.6.0, corrected to them), in the DFT code, 2 runs (101 atoms): 40 to 47 s each on one H100.", "r²SCAN+rVV10 points that relax a cluster (first steps chosen on PET-OMat-S v1.0.0, corrected to them), in the DFT code (101 atoms): 58 s on one H100.", "r²SCAN+rVV10 points that relax a cluster, in the DFT code (101 atoms): 24 s on one H100.", "r²SCAN+rVV10 points that relax a cluster, with the search for lower states, in the DFT code, 2 runs (101 atoms): 63 to 68 s each on one H100.", "r²SCAN+rVV10 points that relax a cluster, with the search for lower states (first steps chosen on PET-MAD-S v1.6.0, corrected to them), in the DFT code, 2 runs (101 atoms): 67 to 82 s each on one H100.", "RPBE points that relax a cluster, with the search for lower states (first steps chosen on PET-MAD-S v1.6.0, corrected to them), in the DFT code, 2 runs (101 atoms): 39 to 96 s each on one H100.", "PBEsol points that relax a cluster, with the search for lower states (first steps chosen on PET-MAD-S v1.6.0, corrected to them), in the DFT code, 2 runs (101 atoms): 36 to 52 s each on one H100.", "r²SCAN+rVV10 single points of a cluster lifted off its slab, with the search for lower states, in the DFT code, 2 runs (5 atoms): 24 to 31 s each on one H100."]}